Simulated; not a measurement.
{"title": "Ordered monolayers of R–PO(OH)₂ (R = phenyl) on bare Ni(111)", "method": "Plane-wave PAW DFT in VASP 6.6.1, at 0 K with no vibrations. rev-vdW-DF2 relaxed the structures, and r²SCAN+rVV10, optB88-vdW and BEEF-vdW are single points on those. The three vdW-DFs use VASP's recommended PAW datasets at 500 eV, and r²SCAN+rVV10 harder ones at 600 eV. The single points have real-space projectors, a dipole correction and on a metal a finer mesh of k-points than the relaxations. Smearing is Gaussian, of 0.15 eV on a metal and otherwise 0.03, and energies are extrapolated to none. At each density, rigid molecules with extended chains were packed from random starts, the learned potential PET-MAD-S with D3 relaxed and varied the best of those, and DFT relaxed the lowest few. The free molecule is the lowest of up to four conformers, with its chain extended. Further searches started with a ring lying flat on the face, and at each density also with an upright molecule beside it. That one had to stay bound to the face. The face is a ferromagnet, with collinear spins.", "known_errors": "This kind of calculation missed our marks against measured monolayers, each of which was compared at its measured density, or else at the one with the lowest energy per molecule. For 33 layers the change of work function was off by 0.5 to 0.6 eV (69 to 87%, by the functional), mostly too negative, which is about as poor as guessing one value. Only 8 of those were measured from a clean face, and there rev-vdW-DF2 was off by 0.4 eV (56%). The tilts of 22 were off by 23° (109%), mostly too large. The thicknesses of 13 were off by 18%, and the densities of 18 by 19%, both mostly too small. The energies are unchecked. A second, harder search of 55 random layers found a packing over 0.1 eV lower for 3 of them, by up to 0.3 eV (16%). It moved their changes of work function, which depend strongly on the packing, by about 0.14 eV (12%) on average, and by up to 1.6 eV. Finer k-points moved 16 layers' energies by at most 0.02 eV (0.3% on average). The layer is a perfect crystal with at most three molecules in its cell, on a flat face. So small a cell can space the heads unevenly, which overstates a layer's crowding. A real layer has disordered chains, domains and pinholes, and may rebuild the face, as thiolates do on Cu, Ag and Au by binding adatoms. The search started from the stated form of the head, with acidic protons free to move, so another form may be lower. No barrier to forming the layer, or to its falling apart, was calculated. The energies leave out the entropy that a gas loses on binding, and any solvent, so they don't by themselves say which density forms. ", "face": {"name": "bare Ni(111)", "made": "The slab was cut from the bulk crystal, with 4 atomic layers. The lowest 2 are held at the bulk's places. It keeps the lattice constants of r²SCAN+rVV10, and was relaxed again in each layer's own cell."}, "molecule": {"formula": "C₆H₇O₃P", "smiles": "OP(=O)(O)c1ccccc1", "R": "phenyl"}, "equation": "R–PO(OH)₂ → RPO₃* + H₂", "notation": "* marks what is on the face, and a negative energy is downhill from the clean face and the gas. A tilt is from the face's normal, and the thickness runs from the clean face's highest atom to each molecule's highest, both other than H, and is averaged over the cell's molecules. The change of work function is that of the vacuum level over the face, against that under the slab. The change of moment is the whole cell's spin less the clean slab's, and is uncertain by about 0.2 μB, a third of a thiolate's.", "layers": [{"molecules_per_nm²": 4.81, "area_per_molecule_Å²": 20.8, "molecules_in_the_cell": 2, "k_points": "5×8, and 4×6 in r²SCAN+rVV10", "energy_of_the_equation_per_molecule_eV": {"rev-vdW-DF2": -1.12, "r²SCAN+rVV10": -1.72, "optB88-vdW": -1.39, "BEEF-vdW": -0.49}, "energy_per_area_in_rev-vdW-DF2_eV_per_nm²": -5.4, "change_of_work_function_eV": {"rev-vdW-DF2": -1.37, "r²SCAN+rVV10": -1.11, "optB88-vdW": -1.3, "BEEF-vdW": -1.13}, "change_of_moment_per_molecule_μB": {"rev-vdW-DF2": 0.8, "r²SCAN+rVV10": 0.2, "optB88-vdW": 0.8, "BEEF-vdW": 0.7}, "work_function_of_the_clean_slab_eV": {"rev-vdW-DF2": 5.36, "r²SCAN+rVV10": 5.03, "optB88-vdW": 5.38, "BEEF-vdW": 5.28}, "tilt_of_each_tail_degrees": [9, 9], "thickness_Å": 6.8, "each_molecule's_bonds_to_the_face_Å": ["O–Ni 1.96, O–Ni 1.97, O–Ni 1.99, O–Ni 2.03", "O–Ni 1.96, O–Ni 1.97, O–Ni 1.99, O–Ni 2.04"], "packings_relaxed_with_the_potential": 80, "DFT's_other_packings_above_it_eV_per_molecule": [0.0]}, {"molecules_per_nm²": 3.85, "area_per_molecule_Å²": 26.0, "molecules_in_the_cell": 2, "k_points": "5×7, and 4×5 in r²SCAN+rVV10", "energy_of_the_equation_per_molecule_eV": {"rev-vdW-DF2": -1.17, "r²SCAN+rVV10": -1.75, "optB88-vdW": -1.42, "BEEF-vdW": -0.7}, "energy_per_area_in_rev-vdW-DF2_eV_per_nm²": -4.5, "change_of_work_function_eV": {"rev-vdW-DF2": -1.31, "r²SCAN+rVV10": -1.07, "optB88-vdW": -1.24, "BEEF-vdW": -1.06}, "change_of_moment_per_molecule_μB": {"rev-vdW-DF2": 0.5, "r²SCAN+rVV10": 0.2, "optB88-vdW": 0.5, "BEEF-vdW": 0.5}, "work_function_of_the_clean_slab_eV": {"rev-vdW-DF2": 5.36, "r²SCAN+rVV10": 5.01, "optB88-vdW": 5.38, "BEEF-vdW": 5.27}, "tilt_of_each_tail_degrees": [9, 13], "thickness_Å": 6.8, "each_molecule's_bonds_to_the_face_Å": ["O–Ni 1.95, O–Ni 1.96, O–Ni 2.03, O–Ni 2.03", "O–Ni 1.93, O–Ni 1.97, O–Ni 1.99, O–Ni 2.08"], "packings_relaxed_with_the_potential": 78, "DFT's_other_packings_above_it_eV_per_molecule": [0.02, 0.02]}, {"molecules_per_nm²": 3.21, "area_per_molecule_Å²": 31.2, "molecules_in_the_cell": 2, "k_points": "4×7, and 3×5 in r²SCAN+rVV10", "energy_of_the_equation_per_molecule_eV": {"rev-vdW-DF2": -1.21, "r²SCAN+rVV10": -1.72, "optB88-vdW": -1.28, "BEEF-vdW": -0.15}, "energy_per_area_in_rev-vdW-DF2_eV_per_nm²": -3.9, "change_of_work_function_eV": {"rev-vdW-DF2": -0.16, "r²SCAN+rVV10": 0.13, "optB88-vdW": -0.09, "BEEF-vdW": 0.07}, "change_of_moment_per_molecule_μB": {"rev-vdW-DF2": 0.0, "r²SCAN+rVV10": -0.7, "optB88-vdW": 0.0, "BEEF-vdW": -0.1}, "work_function_of_the_clean_slab_eV": {"rev-vdW-DF2": 5.36, "r²SCAN+rVV10": 5.02, "optB88-vdW": 5.38, "BEEF-vdW": 5.28}, "tilt_of_each_tail_degrees": [88, 16], "thickness_Å": 5.4, "each_molecule's_bonds_to_the_face_Å": ["O–Ni 1.89, O–Ni 1.91, C–Ni 2.06, C–Ni 2.08, C–Ni 2.09, C–Ni 2.09, C–Ni 2.12, C–Ni 2.14", "O–Ni 1.97, O–Ni 1.99, O–Ni 2.02, O–Ni 2.07"], "packings_relaxed_with_the_potential": 66, "DFT's_other_packings_above_it_eV_per_molecule": [0.15, 0.17, 0.18], "doubts": ["Some of these results are doubtful; see the notes after them."], "notes_on_the_results": {"doubts": ["A ring has leant over, and binds the metal through its own carbons, so its values are unlike an upright layer's, which in BEEF-vdW is often the lower."]}}], "between_the_densities": {"molecules_per_nm²_with_the_lowest_energy_per_molecule": {"rev-vdW-DF2": 3.21, "r²SCAN+rVV10": 3.85, "optB88-vdW": 3.85, "BEEF-vdW": 3.85}, "one_density_is_within_0.05_eV_of_the_lowest_in_every_method": true, "energy_of_each_added_molecule_eV": {"from 3.21 to 3.85 per nm²": {"rev-vdW-DF2": -1.0, "r²SCAN+rVV10": -1.9, "optB88-vdW": -2.1, "BEEF-vdW": -3.5}, "from 3.85 to 4.81 per nm²": {"rev-vdW-DF2": -0.9, "r²SCAN+rVV10": -1.6, "optB88-vdW": -1.3, "BEEF-vdW": 0.4}}, "note": "An added molecule's energy is a small difference between two layers, which magnifies their errors several times."}, "structure_of_one_layer": {"molecules_per_nm²": 4.81, "cell_Å": [[-7.351, 4.244, 0.0], [-2.45, -4.244, 0.0], [0.0, 0.0, 30.0]], "atoms_Å": ["Ni -6.13 -0.71 1.00 held", "Ni -4.90 -1.41 3.00 held", "Ni -3.67 -2.13 5.01", "Ni -2.38 -2.89 7.00", "Ni -2.45 -2.83 1.00 held", "Ni -8.58 0.71 3.00 held", "Ni -7.36 0.02 5.05", "Ni -6.18 -0.68 7.10", "Ni -3.68 -0.71 1.00 held", "Ni -2.45 -1.41 3.00 held", "Ni -8.57 2.13 5.04", "Ni -7.31 1.43 7.13", "Ni -4.90 1.41 1.00 held", "Ni -3.68 0.71 3.00 held", "Ni -2.46 0.02 5.05", "Ni -1.28 -0.68 7.10", "Ni -7.35 1.41 1.00 held", "Ni -6.13 0.71 3.00 held", "Ni -4.92 -0.01 5.01", "Ni -3.70 -0.73 6.96", "Ni -1.23 -0.71 1.00 held", "Ni -7.35 2.83 3.00 held", "Ni -6.12 2.11 5.01", "Ni -4.83 1.36 6.99", "Ni -2.45 1.41 1.00 held", "Ni -1.23 0.71 3.00 held", "Ni -7.37 4.24 5.01", "Ni -8.61 -0.73 6.95", "Ni -6.13 3.54 1.00 held", "Ni -4.90 2.83 3.00 held", "Ni -3.67 2.13 5.04", "Ni -4.86 -2.81 7.14", "O -4.20 -1.63 8.65", "P -2.77 -1.71 9.35", "O -1.95 -0.46 8.94", "O -2.08 -3.02 8.94", "C -3.04 -1.68 11.12", "C -2.98 -2.87 11.86", "C -3.20 -2.84 13.23", "C -3.49 -1.63 13.87", "C -3.56 -0.44 13.13", "C -3.33 -0.46 11.75", "H -2.76 -3.81 11.35", "H -3.16 -3.77 13.81", "H -3.67 -1.61 14.95", "H -3.79 0.51 13.62", "H -3.38 0.46 11.16", "O -6.65 2.61 8.66", "P -5.22 2.55 9.34", "O -4.38 3.79 8.94", "O -4.52 1.24 8.92", "C -5.50 2.57 11.11", "C -4.49 3.04 11.97", "C -4.71 3.05 13.34", "C -5.93 2.61 13.86", "C -6.93 2.15 13.01", "C -6.72 2.12 11.63", "H -3.55 3.40 11.55", "H -3.93 3.42 14.01", "H -6.10 2.63 14.94", "H -7.89 1.80 13.41", "H -7.50 1.75 10.95"]}, "run_times": ["rev-vdW-DF2 relaxation of a molecule in VASP, with the learned potential PET-MAD-S choosing the steps, 2 runs (17 atoms): 363 to 450 s each on 32 vCPUs (AMD EPYC, Intel Xeon).", "single points of a molecule in VASP, in rev-vdW-DF2, optB88-vdW, BEEF-vdW (17 atoms): 207 s on 32 vCPUs (Intel Xeon).", "single points of a molecule in VASP, in r²SCAN+rVV10 (17 atoms): 248 s on 32 vCPUs (AMD EPYC).", "rev-vdW-DF2 relaxation of a molecule in VASP, with the learned potential PET-MAD-S choosing the steps (2 atoms): 160 s on 8 vCPUs (AMD EPYC).", "single points of a molecule in VASP, in rev-vdW-DF2, optB88-vdW, BEEF-vdW (2 atoms): 206 s on 8 vCPUs (AMD EPYC).", "single points of a molecule in VASP, in r²SCAN+rVV10 (2 atoms): 183 s on 8 vCPUs (AMD EPYC).", "search over packings with the learned potential PET-MAD-S and D3, 5 runs (62 to 78 atoms): 303 to 784 s each on 32 vCPUs (AMD EPYC, Intel Xeon).", "rev-vdW-DF2 relaxation in VASP, with the learned potential PET-MAD-S choosing the steps, 7 runs (62 to 78 atoms): 2,781 to 10,862 s each on 32 vCPUs (AMD EPYC, Intel Xeon).", "rev-vdW-DF2 relaxation in VASP, with the learned potential PET-MAD-S choosing the steps, 12 runs (24 to 48 atoms): 1,133 to 8,786 s each on 16 vCPUs (AMD EPYC, Intel Xeon).", "single points in VASP, in rev-vdW-DF2, optB88-vdW, BEEF-vdW, with spin, 10 runs (24 to 78 atoms): 3,732 to 9,429 s each on 32 vCPUs (AMD EPYC, Intel Xeon).", "single points in VASP, in r²SCAN+rVV10, with spin, 6 runs (32 to 78 atoms): 7,989 to 16,184 s each on 32 vCPUs (AMD EPYC, Intel Xeon).", "search over packings with the learned potential PET-MAD-S and D3, 2 runs (39 atoms): 193 to 267 s each on 16 vCPUs (AMD EPYC)."]}